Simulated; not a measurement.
{"series": "The wires of IrAl (CsCl type) along [100]", "what_changes": "the diameter, and with it the cross-section's shape and any surplus element", "about": "These values are gathered from the members' own records, and the series may have further members that aren't given here. A pair of members is compared in the methods that have both. The methods disagree on it if two put it in opposite orders, each by more than any stated margin, and it's otherwise too close to tell if one is within that margin. Signs are counted likewise. A percentage is null where the mean size is within the margin. Agreement between methods doesn't show that they're right.", "quantities": [{"quantity": "the ballistic conductance per area along [100], in 1/(fΩ m²)", "methods_and_checks": [{"for": ["0.48 nm, of Al2Ir2", "2.44 nm, of Al52Ir52"], "about": "Plane-wave DFT in VASP, for perfect, free-standing cuts through the crystal, relaxed in r²SCAN in their shortest repeat, and scaled to each other method's lattice. Sizes are nominal. The ballistic conductance counts the open channels at 300 K, and isn't a resistivity. It hasn't been checked against measurements."}, {"for": ["0.59 nm, of Al3Ir3", "0.83 nm, of Al6Ir6", "0.96 nm, of Al8Ir8", "1.17 nm, of Al12Ir12", "1.47 nm, of Al19Ir19", "1.85 nm, of Al30Ir30"], "about": "Plane-wave DFT in VASP, for perfect, free-standing cuts through the crystal, relaxed in r²SCAN in their shortest repeat, and scaled to each other method's lattice. PBEsol+SOC has spin–orbit coupling. Sizes are nominal. The ballistic conductance counts the open channels at 300 K, and isn't a resistivity. It hasn't been checked against measurements."}], "members": [{"member": "0.48 nm, of Al2Ir2", "note": "It has moments in r²SCAN, unlike the bulk in these runs. r²SCAN tends to overestimate a metal's moments, so they may be too large or spurious.", "r²SCAN": 0.864, "PBEsol": 0.988, "RPBE": 0.869}, {"member": "0.59 nm, of Al3Ir3", "note": "It has moments in r²SCAN, unlike the bulk in these runs. r²SCAN tends to overestimate a metal's moments, so they may be too large or spurious. The methods differ by over half on the largest moment, which is part of their spread. Its moments gain only 27 meV, on few k-points, and weren't checked on denser ones, which removed some such gains in other wires. In r²SCAN a start from larger moments didn't settle or gave no result.", "r²SCAN": 1.15, "PBEsol": 1.44, "RPBE": 1.15, "PBEsol+SOC": 1.2}, {"member": "0.83 nm, of Al6Ir6", "r²SCAN": 0.984, "PBEsol": 1.0, "RPBE": 0.974, "PBEsol+SOC": 0.866}, {"member": "0.96 nm, of Al8Ir8", "r²SCAN": 0.826, "PBEsol": 0.883, "RPBE": 0.839, "PBEsol+SOC": 0.76}, {"member": "1.17 nm, of Al12Ir12", "r²SCAN": 0.82, "PBEsol": 0.854, "RPBE": 0.822, "PBEsol+SOC": 0.868}, {"member": "1.47 nm, of Al19Ir19", "r²SCAN": 0.69, "PBEsol": 0.702, "RPBE": 0.668, "PBEsol+SOC": 0.716}, {"member": "1.85 nm, of Al30Ir30", "r²SCAN": 0.621, "PBEsol": 0.634, "RPBE": 0.604, "PBEsol+SOC": 0.614}, {"member": "2.44 nm, of Al52Ir52", "r²SCAN": 0.504, "PBEsol": 0.509, "RPBE": 0.493}], "agreement": {"margin": 0.01, "all methods": {"on_each_member's_sign": {"agree": 8, "disagree": 0}, "on_each_pair's_order": {"agree": 26, "disagree": 1, "too_close_to_tell": 1}}, "PBEsol against r²SCAN": {"on_each_member's_sign": {"agree": 8, "disagree": 0}, "on_each_pair's_order": {"agree": 27, "disagree": 0, "too_close_to_tell": 1}, "mean_difference": 0.0689, "mean_absolute_difference_as_percent_of_the_mean_size": 8.5, "mean_absolute_difference_in_changes_between_members_as_percent_of_their_mean_size": 39.4}, "RPBE against r²SCAN": {"on_each_member's_sign": {"agree": 8, "disagree": 0}, "on_each_pair's_order": {"agree": 27, "disagree": 0, "too_close_to_tell": 1}, "mean_difference": -0.005, "mean_absolute_difference_as_percent_of_the_mean_size": 1.2, "mean_absolute_difference_in_changes_between_members_as_percent_of_their_mean_size": 5.9}, "PBEsol+SOC against r²SCAN": {"on_each_member's_sign": {"agree": 6, "disagree": 0}, "on_each_pair's_order": {"agree": 13, "disagree": 0, "too_close_to_tell": 2}, "mean_difference": -0.0112, "mean_absolute_difference_as_percent_of_the_mean_size": 6.2, "mean_absolute_difference_in_changes_between_members_as_percent_of_their_mean_size": 34.4}}}, {"quantity": "the excess energy over the bulk and any surplus element, for the nominal surface, in J/m²", "methods_and_checks": [{"for": ["0.48 nm, of Al2Ir2", "2.44 nm, of Al52Ir52"], "about": "Plane-wave DFT in VASP, for perfect, free-standing cuts through the crystal, relaxed in r²SCAN in their shortest repeat, and scaled to each other method's lattice. Sizes are nominal. The ballistic conductance counts the open channels at 300 K, and isn't a resistivity. It hasn't been checked against measurements."}, {"for": ["0.59 nm, of Al3Ir3", "0.83 nm, of Al6Ir6", "0.96 nm, of Al8Ir8", "1.17 nm, of Al12Ir12", "1.47 nm, of Al19Ir19", "1.85 nm, of Al30Ir30"], "about": "Plane-wave DFT in VASP, for perfect, free-standing cuts through the crystal, relaxed in r²SCAN in their shortest repeat, and scaled to each other method's lattice. PBEsol+SOC has spin–orbit coupling. Sizes are nominal. The ballistic conductance counts the open channels at 300 K, and isn't a resistivity. It hasn't been checked against measurements."}], "members": [{"member": "0.48 nm, of Al2Ir2", "note": "It has moments in r²SCAN, unlike the bulk in these runs. r²SCAN tends to overestimate a metal's moments, so they may be too large or spurious.", "r²SCAN": 2.76, "PBEsol": 2.9, "RPBE": 2.32}, {"member": "0.59 nm, of Al3Ir3", "note": "It has moments in r²SCAN, unlike the bulk in these runs. r²SCAN tends to overestimate a metal's moments, so they may be too large or spurious. The methods differ by over half on the largest moment, which is part of their spread. Its moments gain only 27 meV, on few k-points, and weren't checked on denser ones, which removed some such gains in other wires. In r²SCAN a start from larger moments didn't settle or gave no result.", "r²SCAN": 2.78, "PBEsol": 2.87, "RPBE": 2.31}, {"member": "0.83 nm, of Al6Ir6", "r²SCAN": 2.57, "PBEsol": 2.66, "RPBE": 2.13}, {"member": "0.96 nm, of Al8Ir8", "r²SCAN": 2.52, "PBEsol": 2.61, "RPBE": 2.09}, {"member": "1.17 nm, of Al12Ir12", "r²SCAN": 2.53, "PBEsol": 2.61, "RPBE": 2.1}, {"member": "1.47 nm, of Al19Ir19", "r²SCAN": 2.59, "PBEsol": 2.67, "RPBE": 2.15}, {"member": "1.85 nm, of Al30Ir30", "r²SCAN": 2.48, "PBEsol": 2.55, "RPBE": 2.05}, {"member": "2.44 nm, of Al52Ir52", "r²SCAN": 2.55, "PBEsol": 2.63, "RPBE": 2.13}], "agreement": {"margin": 0.03, "all methods": {"on_each_member's_sign": {"agree": 8, "disagree": 0}, "on_each_pair's_order": {"agree": 20, "disagree": 0, "too_close_to_tell": 8}}, "PBEsol against r²SCAN": {"on_each_member's_sign": {"agree": 8, "disagree": 0}, "on_each_pair's_order": {"agree": 22, "disagree": 0, "too_close_to_tell": 6}, "mean_difference": 0.09, "mean_absolute_difference_as_percent_of_the_mean_size": 3.5, "mean_absolute_difference_in_changes_between_members_as_percent_of_their_mean_size": 16.6}, "RPBE against r²SCAN": {"on_each_member's_sign": {"agree": 8, "disagree": 0}, "on_each_pair's_order": {"agree": 20, "disagree": 0, "too_close_to_tell": 8}, "mean_difference": -0.437, "mean_absolute_difference_as_percent_of_the_mean_size": 16.8, "mean_absolute_difference_in_changes_between_members_as_percent_of_their_mean_size": 12.6}}}]}